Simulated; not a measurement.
{"series": "Thermal ALD on ZrSi₂(021) with SiHCl3 and then H2", "what_changes": "the metal's precursor", "about": "These values are gathered from the members' own records, and the series may have further members that aren't given here. A pair of members is compared in the methods that have both. The methods disagree on it if two put it in opposite orders, each by more than any stated margin, and it's otherwise too close to tell if one is within that margin. Signs are counted likewise. A percentage is null where the mean size is within the margin. Agreement between methods doesn't show that they're right.", "quantities": [{"quantity": "the lowest temperature at which one dose of the precursor by itself leaves a C atom a nm² in broken ligands, in K", "methods_and_checks": ["Our own mean-field simulations of thermal ALD on one face of the film, every 25 °C from 50 to 650 °C, with rate constants from plane-wave DFT: rev-vdW-DF2's structures and vibrations, and each functional's single points. Doses are 10 Pa of the precursor for 2 s and 100 Pa of each co-reactant for 10 s. optB88-vdW is close kin to rev-vdW-DF2, and RPBE has no dispersion, which can give a molecule a false barrier to landing. The model has only the film's own surface and buries free carbon only where a quantity says so, so it can miss the decomposition that ends a real window. It assumes that by-products never return, so that an uphill cycle can run, that a dose of Si or B limits itself, and that just one layer of a compound film can react in a cycle, and mixes freely. It also assumes that H and a co-reactant's own species don't crowd the precursor's, though in DFT's layers they do. Many windows rest on that, so a note gives rev-vdW-DF2's value with shared crowding where it differs. Each cycle has its own list of steps, whose choice can change a carbon-bearing precursor's growth hundreds of times, and decide whether there is any. A full layer can jam, since a step's products need their whole size in it, which can give a false lack of growth. Growth can be very sensitive to those sizes: making one residue 7% smaller cut one cycle's a hundredfold, and giving fragments that differ only in H their own sizes, in place of one, moved some onsets by over 200 K, in several functionals alike. Growth counts as the film's where it's near its composition, the precursor doesn't go on depositing with its residues, and no one foreign solid stays favoured, with over one atom a nm² of its foreign elements on the face, through all the doses (in unlimited growth, the precursor's) of the last cycle, or of most of the last ones where they swing. One usually is after some dose, so a real film may be impure. Growth doesn't count as self-limited where a longer dose of the precursor, or of a co-reactant with Al or Zn, was found to raise the deposit steeply, to several layers. All four functionals put every checked deposition from a halide, a carbonyl or RuO4 too far uphill, by about half of its enthalpy's mean size, so a lack of growth, or etching, may be false even where they agree. This model missed our pass mark against published processes (70% of each outcome right, and temperatures within 50 K, better than guessing their median and 75% in order). So did an earlier version, whose cases guided its changes. It ran at its own doses, on flat faces, and is fitted to no case, but wasn't built blind to any. Growth counted, self-limited or not, at any temperature that the paper tried, unless one foreign solid stayed favoured. The figures are rev-vdW-DF2's. Its new cases are too few for a pass. Of 6 processes that grew the metal, it grew it in 3, but all of those are just old cases with one more dose. In 6 that grew an oxide or a nitride, it grew no metal, but nothing else either. For 7 precursors, its temperatures of decomposition were a mean 219 K from the published ones (42% of the absolute temperature; +162 K with its sign), or 120 K (23%; +40 K) if their carbon can become graphite, against 85 K for guessing their median. Many of the published ones are only upper bounds, and one is disputed. On the old cases, which are no test of the changes, it grew the metal in 19 of the 24 that did (RPBE in 4, and rev-vdW-DF2 in 2 if every adsorbate crowds every other), and wrongly in 3 of the 11 that didn't. It was off by 78 K (16%; +58 K) in 18 lowest reported temperatures of growth, against 47 K for guessing, and by 267 K (50%; +255 K) in 8 of decomposition, or 126 K (24%; +37 K) with graphite, against 86 K. Temperatures outside 50 to 650 °C count as those ends, and without graphite 9 of the 15 precursors didn't decompose below 650 °C. Most of the processes that grew the metal burn the ligands of Ru, Rh or Ir, and none confirms the model's growth from a chloride, or of a silicide or an aluminide. The model also missed our pass mark on published processes for Co, Cu, Ni, Pt, W and four nitrides, with no silicide or aluminide among them. They were listed beforehand, but the model was then changed after runs on closely related cycles, and a few weren't calculated. In rev-vdW-DF2 it grew the metal in 13 of 15 that did (7 if every adsorbate crowds every other, and 4 in RPBE), though two of those were only a Cu precursor's own decomposition. The count stayed at 13 until more of nitrogen's steps were added, which made it 14, but that came after these results had been seen, so the gain is no test. It grew the metal in just 2 of 12 more that had been set aside as poorer tests. It grew a conducting nitride in 2 of 10 that did, and only from 450 °C. Of 28 that gave an oxide, another nitride or nothing, it wrongly grew the conductor in 11 (4 with that crowding), and nothing in 14. With O₂ or O₃ as the only co-reactant, all 12 processes of Co, Cu, Ni and W really gave oxides, but it gave the metal in 7. It was off by a mean 122 K (23% of the absolute temperature; +89 K with its sign) in 11 lowest reported temperatures of growth, most of all on the nitrides, against 79 K for guessing their median. In 11 temperatures of decomposition, many only bounds and none on Cu or Ni, it was off by 264 K (51%; +264 K), or 135 K (26%; +84 K) with graphite, against 66 K. Those figures count as 650 °C the 2 that didn't grow below that, and the 7 that didn't decompose (1 with graphite)."], "members": [{"member": "Zr(CH3)2Cp2", "note": "None up to 923 K in RPBE. Perhaps lower in rev-vdW-DF2, r²SCAN+rVV10 and optB88-vdW. The precursor's carbon has no sink in the model's main runs, so any that stays shuts the face, and limits the growth by assumption. A lack of deposition by the precursor alone, or a window's upper end, is therefore no sign that it's stable. In the other limit, if its carbon can also become graphite with no barrier, which may be too easy, the precursor alone first goes on depositing at 500 °C in rev-vdW-DF2. Only bare C atoms and chains become graphite, so any other fragments can jam the face, and delay that by over 100 K.", "rev-vdW-DF2": 323.0, "r²SCAN+rVV10": 323.0, "optB88-vdW": 323.0}, {"member": "Zr(CH3O)(MeCp)2(CH3)", "note": "None up to 923 K in RPBE. Perhaps lower in rev-vdW-DF2, r²SCAN+rVV10 and optB88-vdW. With shared crowding, 398 K. The precursor's carbon has no sink in the model's main runs, so any that stays shuts the face, and limits the growth by assumption. A lack of deposition by the precursor alone, or a window's upper end, is therefore no sign that it's stable. In the other limit, if its carbon can also become graphite with no barrier, which may be too easy, the precursor alone first goes on depositing at 500 °C in rev-vdW-DF2. Only bare C atoms and chains become graphite, so any other fragments can jam the face, and delay that by over 100 K.", "rev-vdW-DF2": 323.0, "r²SCAN+rVV10": 323.0, "optB88-vdW": 323.0}, {"member": "Zr(N(CH3)2)3Cp", "note": "None up to 923 K in RPBE. Perhaps lower in rev-vdW-DF2. With shared crowding, 373 K. The precursor's carbon has no sink in the model's main runs, so any that stays shuts the face, and limits the growth by assumption. A lack of deposition by the precursor alone, or a window's upper end, is therefore no sign that it's stable. In the other limit, if its carbon can also become graphite with no barrier, which may be too easy, the precursor alone still stops up to 650 °C in rev-vdW-DF2. Other residues, or fragments that don't reach bare C, can still shut the face, so that is no sign of stability either.", "rev-vdW-DF2": 323.0, "r²SCAN+rVV10": 348.0, "optB88-vdW": 348.0}, {"member": "Zr(N(CH3)2)4", "note": "None up to 923 K in RPBE. Perhaps lower in rev-vdW-DF2, r²SCAN+rVV10 and optB88-vdW. Any metal from the precursor by itself grows at this compound face's rates, though it would soon cover the face, so such growth may be false. The precursor's carbon has no sink in the model's main runs, so any that stays shuts the face, and limits the growth by assumption. A lack of deposition by the precursor alone, or a window's upper end, is therefore no sign that it's stable. In the other limit, if its carbon can also become graphite with no barrier, which may be too easy, the precursor alone first goes on depositing at 225 °C in rev-vdW-DF2. Only bare C atoms and chains become graphite, so any other fragments can jam the face, and delay that by over 100 K. Near or below the simulated amounts of N*, DFT's layers rebuild the face or react, so their saturation is unsure, and a real face may go on reacting.", "rev-vdW-DF2": 323.0, "r²SCAN+rVV10": 323.0, "optB88-vdW": 323.0}, {"member": "ZrCp2Cl2", "note": "None up to 923 K in RPBE. Perhaps lower in rev-vdW-DF2, r²SCAN+rVV10 and optB88-vdW. The precursor's carbon has no sink in the model's main runs, so any that stays shuts the face, and limits the growth by assumption. A lack of deposition by the precursor alone, or a window's upper end, is therefore no sign that it's stable. In the other limit, if its carbon can also become graphite with no barrier, which may be too easy, the precursor alone first goes on depositing at 400 °C in rev-vdW-DF2. Only bare C atoms and chains become graphite, so any other fragments can jam the face, and delay that by over 100 K.", "rev-vdW-DF2": 323.0, "r²SCAN+rVV10": 323.0, "optB88-vdW": 323.0}, {"member": "ZrCpCl3", "note": "None up to 923 K in RPBE. With shared crowding, 648 K. The precursor's carbon has no sink in the model's main runs, so any that stays shuts the face, and limits the growth by assumption. A lack of deposition by the precursor alone, or a window's upper end, is therefore no sign that it's stable. In the other limit, if its carbon can also become graphite with no barrier, which may be too easy, the precursor alone first goes on depositing at 450 °C in rev-vdW-DF2. Only bare C atoms and chains become graphite, so any other fragments can jam the face, and delay that by over 100 K. Near or below the simulated amounts of Cl*, DFT's layers rebuild the face or react, so their saturation is unsure, and a real face may go on reacting.", "rev-vdW-DF2": 623.0, "r²SCAN+rVV10": 673.0, "optB88-vdW": 623.0}], "agreement": {"margin": 25.0, "all methods": {"on_each_member's_sign": {"agree": 6, "disagree": 0}, "on_each_pair's_order": {"agree": 5, "disagree": 0, "too_close_to_tell": 10}}, "r²SCAN+rVV10 against rev-vdW-DF2": {"on_each_member's_sign": {"agree": 6, "disagree": 0}, "on_each_pair's_order": {"agree": 5, "disagree": 0, "too_close_to_tell": 10}, "mean_difference": 12.5, "mean_absolute_difference_as_percent_of_the_mean_size": 3.4, "mean_absolute_difference_in_changes_between_members_as_percent_of_their_mean_size": 21.7}, "optB88-vdW against rev-vdW-DF2": {"on_each_member's_sign": {"agree": 6, "disagree": 0}, "on_each_pair's_order": {"agree": 5, "disagree": 0, "too_close_to_tell": 10}, "mean_difference": 4.17, "mean_absolute_difference_as_percent_of_the_mean_size": 1.1, "mean_absolute_difference_in_changes_between_members_as_percent_of_their_mean_size": 8.3}}}, {"quantity": "the lowest temperature at which the precursor by itself goes on depositing if its carbon can also become graphite with no barrier, in K", "methods_and_checks": ["Our own mean-field simulations of thermal ALD on one face of the film, every 25 °C from 50 to 650 °C, with rate constants from plane-wave DFT: rev-vdW-DF2's structures and vibrations, and each functional's single points. Doses are 10 Pa of the precursor for 2 s and 100 Pa of each co-reactant for 10 s. optB88-vdW is close kin to rev-vdW-DF2, and RPBE has no dispersion, which can give a molecule a false barrier to landing. The model has only the film's own surface and buries free carbon only where a quantity says so, so it can miss the decomposition that ends a real window. It assumes that by-products never return, so that an uphill cycle can run, that a dose of Si or B limits itself, and that just one layer of a compound film can react in a cycle, and mixes freely. It also assumes that H and a co-reactant's own species don't crowd the precursor's, though in DFT's layers they do. Many windows rest on that, so a note gives rev-vdW-DF2's value with shared crowding where it differs. Each cycle has its own list of steps, whose choice can change a carbon-bearing precursor's growth hundreds of times, and decide whether there is any. A full layer can jam, since a step's products need their whole size in it, which can give a false lack of growth. Growth can be very sensitive to those sizes: making one residue 7% smaller cut one cycle's a hundredfold, and giving fragments that differ only in H their own sizes, in place of one, moved some onsets by over 200 K, in several functionals alike. Growth counts as the film's where it's near its composition, the precursor doesn't go on depositing with its residues, and no one foreign solid stays favoured, with over one atom a nm² of its foreign elements on the face, through all the doses (in unlimited growth, the precursor's) of the last cycle, or of most of the last ones where they swing. One usually is after some dose, so a real film may be impure. Growth doesn't count as self-limited where a longer dose of the precursor, or of a co-reactant with Al or Zn, was found to raise the deposit steeply, to several layers. All four functionals put every checked deposition from a halide, a carbonyl or RuO4 too far uphill, by about half of its enthalpy's mean size, so a lack of growth, or etching, may be false even where they agree. This model missed our pass mark against published processes (70% of each outcome right, and temperatures within 50 K, better than guessing their median and 75% in order). So did an earlier version, whose cases guided its changes. It ran at its own doses, on flat faces, and is fitted to no case, but wasn't built blind to any. Growth counted, self-limited or not, at any temperature that the paper tried, unless one foreign solid stayed favoured. The figures are rev-vdW-DF2's. Its new cases are too few for a pass. Of 6 processes that grew the metal, it grew it in 3, but all of those are just old cases with one more dose. In 6 that grew an oxide or a nitride, it grew no metal, but nothing else either. For 7 precursors, its temperatures of decomposition were a mean 219 K from the published ones (42% of the absolute temperature; +162 K with its sign), or 120 K (23%; +40 K) if their carbon can become graphite, against 85 K for guessing their median. Many of the published ones are only upper bounds, and one is disputed. On the old cases, which are no test of the changes, it grew the metal in 19 of the 24 that did (RPBE in 4, and rev-vdW-DF2 in 2 if every adsorbate crowds every other), and wrongly in 3 of the 11 that didn't. It was off by 78 K (16%; +58 K) in 18 lowest reported temperatures of growth, against 47 K for guessing, and by 267 K (50%; +255 K) in 8 of decomposition, or 126 K (24%; +37 K) with graphite, against 86 K. Temperatures outside 50 to 650 °C count as those ends, and without graphite 9 of the 15 precursors didn't decompose below 650 °C. Most of the processes that grew the metal burn the ligands of Ru, Rh or Ir, and none confirms the model's growth from a chloride, or of a silicide or an aluminide. The model also missed our pass mark on published processes for Co, Cu, Ni, Pt, W and four nitrides, with no silicide or aluminide among them. They were listed beforehand, but the model was then changed after runs on closely related cycles, and a few weren't calculated. In rev-vdW-DF2 it grew the metal in 13 of 15 that did (7 if every adsorbate crowds every other, and 4 in RPBE), though two of those were only a Cu precursor's own decomposition. The count stayed at 13 until more of nitrogen's steps were added, which made it 14, but that came after these results had been seen, so the gain is no test. It grew the metal in just 2 of 12 more that had been set aside as poorer tests. It grew a conducting nitride in 2 of 10 that did, and only from 450 °C. Of 28 that gave an oxide, another nitride or nothing, it wrongly grew the conductor in 11 (4 with that crowding), and nothing in 14. With O₂ or O₃ as the only co-reactant, all 12 processes of Co, Cu, Ni and W really gave oxides, but it gave the metal in 7. It was off by a mean 122 K (23% of the absolute temperature; +89 K with its sign) in 11 lowest reported temperatures of growth, most of all on the nitrides, against 79 K for guessing their median. In 11 temperatures of decomposition, many only bounds and none on Cu or Ni, it was off by 264 K (51%; +264 K), or 135 K (26%; +84 K) with graphite, against 66 K. Those figures count as 650 °C the 2 that didn't grow below that, and the 7 that didn't decompose (1 with graphite)."], "members": [{"member": "Zr(CH3)2Cp2", "note": "No temperature can be given in RPBE. The precursor's carbon has no sink in the model's main runs, so any that stays shuts the face, and limits the growth by assumption. A lack of deposition by the precursor alone, or a window's upper end, is therefore no sign that it's stable. In the other limit, if its carbon can also become graphite with no barrier, which may be too easy, the precursor alone first goes on depositing at 500 °C in rev-vdW-DF2. Only bare C atoms and chains become graphite, so any other fragments can jam the face, and delay that by over 100 K.", "rev-vdW-DF2": 773.0, "r²SCAN+rVV10": 798.0, "optB88-vdW": 748.0}, {"member": "Zr(CH3O)(MeCp)2(CH3)", "note": "No temperature can be given in RPBE. With shared crowding, 798 K. The precursor's carbon has no sink in the model's main runs, so any that stays shuts the face, and limits the growth by assumption. A lack of deposition by the precursor alone, or a window's upper end, is therefore no sign that it's stable. In the other limit, if its carbon can also become graphite with no barrier, which may be too easy, the precursor alone first goes on depositing at 500 °C in rev-vdW-DF2. Only bare C atoms and chains become graphite, so any other fragments can jam the face, and delay that by over 100 K.", "rev-vdW-DF2": 773.0, "r²SCAN+rVV10": 848.0, "optB88-vdW": 798.0}, {"member": "Zr(N(CH3)2)3Cp", "note": "No temperature can be given in rev-vdW-DF2 and RPBE. The precursor's carbon has no sink in the model's main runs, so any that stays shuts the face, and limits the growth by assumption. A lack of deposition by the precursor alone, or a window's upper end, is therefore no sign that it's stable. In the other limit, if its carbon can also become graphite with no barrier, which may be too easy, the precursor alone still stops up to 650 °C in rev-vdW-DF2. Other residues, or fragments that don't reach bare C, can still shut the face, so that is no sign of stability either.", "r²SCAN+rVV10": 823.0, "optB88-vdW": 748.0}, {"member": "Zr(N(CH3)2)4", "note": "No temperature can be given in RPBE. With shared crowding, 748 K. Any metal from the precursor by itself grows at this compound face's rates, though it would soon cover the face, so such growth may be false. The precursor's carbon has no sink in the model's main runs, so any that stays shuts the face, and limits the growth by assumption. A lack of deposition by the precursor alone, or a window's upper end, is therefore no sign that it's stable. In the other limit, if its carbon can also become graphite with no barrier, which may be too easy, the precursor alone first goes on depositing at 225 °C in rev-vdW-DF2. Only bare C atoms and chains become graphite, so any other fragments can jam the face, and delay that by over 100 K. Near or below the simulated amounts of N*, DFT's layers rebuild the face or react, so their saturation is unsure, and a real face may go on reacting.", "rev-vdW-DF2": 498.0, "r²SCAN+rVV10": 548.0, "optB88-vdW": 498.0}, {"member": "ZrCp2Cl2", "note": "No temperature can be given in RPBE. The precursor's carbon has no sink in the model's main runs, so any that stays shuts the face, and limits the growth by assumption. A lack of deposition by the precursor alone, or a window's upper end, is therefore no sign that it's stable. In the other limit, if its carbon can also become graphite with no barrier, which may be too easy, the precursor alone first goes on depositing at 400 °C in rev-vdW-DF2. Only bare C atoms and chains become graphite, so any other fragments can jam the face, and delay that by over 100 K.", "rev-vdW-DF2": 673.0, "r²SCAN+rVV10": 723.0, "optB88-vdW": 673.0}, {"member": "ZrCpCl3", "note": "No temperature can be given in RPBE. With shared crowding, 748 K. The precursor's carbon has no sink in the model's main runs, so any that stays shuts the face, and limits the growth by assumption. A lack of deposition by the precursor alone, or a window's upper end, is therefore no sign that it's stable. In the other limit, if its carbon can also become graphite with no barrier, which may be too easy, the precursor alone first goes on depositing at 450 °C in rev-vdW-DF2. Only bare C atoms and chains become graphite, so any other fragments can jam the face, and delay that by over 100 K. Near or below the simulated amounts of Cl*, DFT's layers rebuild the face or react, so their saturation is unsure, and a real face may go on reacting.", "rev-vdW-DF2": 723.0, "r²SCAN+rVV10": 773.0, "optB88-vdW": 698.0}], "agreement": {"margin": 25.0, "all methods": {"on_each_member's_sign": {"agree": 6, "disagree": 0}, "on_each_pair's_order": {"agree": 10, "disagree": 0, "too_close_to_tell": 5}}, "optB88-vdW against r²SCAN+rVV10": {"on_each_member's_sign": {"agree": 6, "disagree": 0}, "on_each_pair's_order": {"agree": 11, "disagree": 0, "too_close_to_tell": 4}, "mean_difference": -58.3, "mean_absolute_difference_as_percent_of_the_mean_size": 7.8, "mean_absolute_difference_in_changes_between_members_as_percent_of_their_mean_size": 11.0}, "rev-vdW-DF2 against r²SCAN+rVV10": {"on_each_member's_sign": {"agree": 5, "disagree": 0}, "on_each_pair's_order": {"agree": 8, "disagree": 0, "too_close_to_tell": 2}, "mean_difference": -50.0, "mean_absolute_difference_as_percent_of_the_mean_size": 6.8, "mean_absolute_difference_in_changes_between_members_as_percent_of_their_mean_size": 14.8}}}, {"quantity": "the width of the film's window of self-limited growth up to 400 °C, in K (25 for each temperature in it)", "methods_and_checks": ["Our own mean-field simulations of thermal ALD on one face of the film, every 25 °C from 50 to 650 °C, with rate constants from plane-wave DFT: rev-vdW-DF2's structures and vibrations, and each functional's single points. Doses are 10 Pa of the precursor for 2 s and 100 Pa of each co-reactant for 10 s. optB88-vdW is close kin to rev-vdW-DF2, and RPBE has no dispersion, which can give a molecule a false barrier to landing. The model has only the film's own surface and buries free carbon only where a quantity says so, so it can miss the decomposition that ends a real window. It assumes that by-products never return, so that an uphill cycle can run, that a dose of Si or B limits itself, and that just one layer of a compound film can react in a cycle, and mixes freely. It also assumes that H and a co-reactant's own species don't crowd the precursor's, though in DFT's layers they do. Many windows rest on that, so a note gives rev-vdW-DF2's value with shared crowding where it differs. Each cycle has its own list of steps, whose choice can change a carbon-bearing precursor's growth hundreds of times, and decide whether there is any. A full layer can jam, since a step's products need their whole size in it, which can give a false lack of growth. Growth can be very sensitive to those sizes: making one residue 7% smaller cut one cycle's a hundredfold, and giving fragments that differ only in H their own sizes, in place of one, moved some onsets by over 200 K, in several functionals alike. Growth counts as the film's where it's near its composition, the precursor doesn't go on depositing with its residues, and no one foreign solid stays favoured, with over one atom a nm² of its foreign elements on the face, through all the doses (in unlimited growth, the precursor's) of the last cycle, or of most of the last ones where they swing. One usually is after some dose, so a real film may be impure. Growth doesn't count as self-limited where a longer dose of the precursor, or of a co-reactant with Al or Zn, was found to raise the deposit steeply, to several layers. All four functionals put every checked deposition from a halide, a carbonyl or RuO4 too far uphill, by about half of its enthalpy's mean size, so a lack of growth, or etching, may be false even where they agree. This model missed our pass mark against published processes (70% of each outcome right, and temperatures within 50 K, better than guessing their median and 75% in order). So did an earlier version, whose cases guided its changes. It ran at its own doses, on flat faces, and is fitted to no case, but wasn't built blind to any. Growth counted, self-limited or not, at any temperature that the paper tried, unless one foreign solid stayed favoured. The figures are rev-vdW-DF2's. Its new cases are too few for a pass. Of 6 processes that grew the metal, it grew it in 3, but all of those are just old cases with one more dose. In 6 that grew an oxide or a nitride, it grew no metal, but nothing else either. For 7 precursors, its temperatures of decomposition were a mean 219 K from the published ones (42% of the absolute temperature; +162 K with its sign), or 120 K (23%; +40 K) if their carbon can become graphite, against 85 K for guessing their median. Many of the published ones are only upper bounds, and one is disputed. On the old cases, which are no test of the changes, it grew the metal in 19 of the 24 that did (RPBE in 4, and rev-vdW-DF2 in 2 if every adsorbate crowds every other), and wrongly in 3 of the 11 that didn't. It was off by 78 K (16%; +58 K) in 18 lowest reported temperatures of growth, against 47 K for guessing, and by 267 K (50%; +255 K) in 8 of decomposition, or 126 K (24%; +37 K) with graphite, against 86 K. Temperatures outside 50 to 650 °C count as those ends, and without graphite 9 of the 15 precursors didn't decompose below 650 °C. Most of the processes that grew the metal burn the ligands of Ru, Rh or Ir, and none confirms the model's growth from a chloride, or of a silicide or an aluminide. The model also missed our pass mark on published processes for Co, Cu, Ni, Pt, W and four nitrides, with no silicide or aluminide among them. They were listed beforehand, but the model was then changed after runs on closely related cycles, and a few weren't calculated. In rev-vdW-DF2 it grew the metal in 13 of 15 that did (7 if every adsorbate crowds every other, and 4 in RPBE), though two of those were only a Cu precursor's own decomposition. The count stayed at 13 until more of nitrogen's steps were added, which made it 14, but that came after these results had been seen, so the gain is no test. It grew the metal in just 2 of 12 more that had been set aside as poorer tests. It grew a conducting nitride in 2 of 10 that did, and only from 450 °C. Of 28 that gave an oxide, another nitride or nothing, it wrongly grew the conductor in 11 (4 with that crowding), and nothing in 14. With O₂ or O₃ as the only co-reactant, all 12 processes of Co, Cu, Ni and W really gave oxides, but it gave the metal in 7. It was off by a mean 122 K (23% of the absolute temperature; +89 K with its sign) in 11 lowest reported temperatures of growth, most of all on the nitrides, against 79 K for guessing their median. In 11 temperatures of decomposition, many only bounds and none on Cu or Ni, it was off by 264 K (51%; +264 K), or 135 K (26%; +84 K) with graphite, against 66 K. Those figures count as 650 °C the 2 that didn't grow below that, and the 7 that didn't decompose (1 with graphite)."], "members": [{"member": "Zr(CH3)2Cp2", "note": "The precursor's carbon has no sink in the model's main runs, so any that stays shuts the face, and limits the growth by assumption. A lack of deposition by the precursor alone, or a window's upper end, is therefore no sign that it's stable. In the other limit, if its carbon can also become graphite with no barrier, which may be too easy, the precursor alone first goes on depositing at 500 °C in rev-vdW-DF2. Only bare C atoms and chains become graphite, so any other fragments can jam the face, and delay that by over 100 K. In rev-vdW-DF2 at 375 °C a dose converts or removes nearly all of the main solid in the one layer within reach, so with a deeper reach it might go on. Near or below the simulated amounts of Cl*, DFT's layers rebuild the face or react, so their saturation is unsure, and a real face may go on reacting.", "rev-vdW-DF2": 0.0, "r²SCAN+rVV10": 0.0, "optB88-vdW": 0.0, "RPBE": 0.0}, {"member": "Zr(CH3O)(MeCp)2(CH3)", "note": "The precursor's carbon has no sink in the model's main runs, so any that stays shuts the face, and limits the growth by assumption. A lack of deposition by the precursor alone, or a window's upper end, is therefore no sign that it's stable. In the other limit, if its carbon can also become graphite with no barrier, which may be too easy, the precursor alone first goes on depositing at 500 °C in rev-vdW-DF2. Only bare C atoms and chains become graphite, so any other fragments can jam the face, and delay that by over 100 K. In rev-vdW-DF2 at 375 °C a dose converts or removes nearly all of the main solid in the one layer within reach, so with a deeper reach it might go on. Near or below the simulated amounts of Cl*, DFT's layers rebuild the face or react, so their saturation is unsure, and a real face may go on reacting.", "rev-vdW-DF2": 0.0, "r²SCAN+rVV10": 0.0, "optB88-vdW": 0.0, "RPBE": 0.0}, {"member": "Zr(N(CH3)2)3Cp", "note": "The precursor's carbon has no sink in the model's main runs, so any that stays shuts the face, and limits the growth by assumption. A lack of deposition by the precursor alone, or a window's upper end, is therefore no sign that it's stable. In the other limit, if its carbon can also become graphite with no barrier, which may be too easy, the precursor alone still stops up to 650 °C in rev-vdW-DF2. Other residues, or fragments that don't reach bare C, can still shut the face, so that is no sign of stability either. In rev-vdW-DF2 at 375 °C a dose converts or removes nearly all of the main solid in the one layer within reach, so with a deeper reach it might go on. Near or below the simulated amounts of Cl*, DFT's layers rebuild the face or react, so their saturation is unsure, and a real face may go on reacting.", "rev-vdW-DF2": 0.0, "r²SCAN+rVV10": 0.0, "optB88-vdW": 0.0, "RPBE": 0.0}, {"member": "Zr(N(CH3)2)4", "note": "Any metal from the precursor by itself grows at this compound face's rates, though it would soon cover the face, so such growth may be false. The precursor's carbon has no sink in the model's main runs, so any that stays shuts the face, and limits the growth by assumption. A lack of deposition by the precursor alone, or a window's upper end, is therefore no sign that it's stable. In the other limit, if its carbon can also become graphite with no barrier, which may be too easy, the precursor alone first goes on depositing at 225 °C in rev-vdW-DF2. Only bare C atoms and chains become graphite, so any other fragments can jam the face, and delay that by over 100 K. Growth counts as self-limited at 325 to 350 °C in rev-vdW-DF2; 400 to 450 and 525 to 575 °C in r²SCAN+rVV10; 475 to 500 °C in optB88-vdW, though it's unlimited at a lower temperature. Only thresholds tell the two apart, so it may still rise in step with the dose. Near or below the simulated amounts of Cl* and N*, DFT's layers rebuild the face or react, so their saturation is unsure, and a real face may go on reacting.", "rev-vdW-DF2": 0.0, "r²SCAN+rVV10": 0.0, "optB88-vdW": 0.0, "RPBE": 0.0}, {"member": "ZrBr4", "note": "In rev-vdW-DF2 at 375 °C a dose converts or removes nearly all of the main solid in the one layer within reach, so with a deeper reach it might go on. Near or below the simulated amounts of Cl*, DFT's layers rebuild the face or react, so their saturation is unsure, and a real face may go on reacting.", "rev-vdW-DF2": 0.0, "r²SCAN+rVV10": 0.0, "optB88-vdW": 0.0, "RPBE": 0.0}, {"member": "ZrCl4", "note": "In rev-vdW-DF2 at 300 to 400 °C a dose converts or removes nearly all of the main solid in the one layer within reach, so with a deeper reach it might go on. Near or below the simulated amounts of Cl*, DFT's layers rebuild the face or react, so their saturation is unsure, and a real face may go on reacting.", "rev-vdW-DF2": 0.0, "r²SCAN+rVV10": 0.0, "optB88-vdW": 0.0, "RPBE": 0.0}, {"member": "ZrCp2Cl2", "note": "The precursor's carbon has no sink in the model's main runs, so any that stays shuts the face, and limits the growth by assumption. A lack of deposition by the precursor alone, or a window's upper end, is therefore no sign that it's stable. In the other limit, if its carbon can also become graphite with no barrier, which may be too easy, the precursor alone first goes on depositing at 400 °C in rev-vdW-DF2. Only bare C atoms and chains become graphite, so any other fragments can jam the face, and delay that by over 100 K. In rev-vdW-DF2 at 300 to 400 °C a dose converts or removes nearly all of the main solid in the one layer within reach, so with a deeper reach it might go on.", "rev-vdW-DF2": 0.0, "r²SCAN+rVV10": 0.0, "optB88-vdW": 0.0, "RPBE": 0.0}, {"member": "ZrCpCl3", "note": "The precursor's carbon has no sink in the model's main runs, so any that stays shuts the face, and limits the growth by assumption. A lack of deposition by the precursor alone, or a window's upper end, is therefore no sign that it's stable. In the other limit, if its carbon can also become graphite with no barrier, which may be too easy, the precursor alone first goes on depositing at 450 °C in rev-vdW-DF2. Only bare C atoms and chains become graphite, so any other fragments can jam the face, and delay that by over 100 K. In rev-vdW-DF2 at 300 to 400 °C a dose converts or removes nearly all of the main solid in the one layer within reach, so with a deeper reach it might go on. Near or below the simulated amounts of Cl*, DFT's layers rebuild the face or react, so their saturation is unsure, and a real face may go on reacting.", "rev-vdW-DF2": 0.0, "r²SCAN+rVV10": 0.0, "optB88-vdW": 0.0, "RPBE": 0.0}, {"member": "ZrF4", "note": "In rev-vdW-DF2 ZrF4's dose is over 10,000 times its vapour pressure at 50 to 225 °C, so it would probably just condense there. The model doesn't let it, so any growth there may be false. In rev-vdW-DF2 at 375 °C a dose converts or removes nearly all of the main solid in the one layer within reach, so with a deeper reach it might go on. Near or below the simulated amounts of Cl*, DFT's layers rebuild the face or react, so their saturation is unsure, and a real face may go on reacting.", "rev-vdW-DF2": 0.0, "r²SCAN+rVV10": 0.0, "optB88-vdW": 0.0, "RPBE": 0.0}, {"member": "ZrI4", "note": "In rev-vdW-DF2 at 375 °C a dose converts or removes nearly all of the main solid in the one layer within reach, so with a deeper reach it might go on. Near or below the simulated amounts of Cl*, DFT's layers rebuild the face or react, so their saturation is unsure, and a real face may go on reacting.", "rev-vdW-DF2": 0.0, "r²SCAN+rVV10": 0.0, "optB88-vdW": 0.0, "RPBE": 0.0}], "agreement": {"margin": 25.0, "all methods but RPBE": {"on_each_member's_sign": {"agree": 0, "disagree": 0, "too_close_to_tell": 10}, "on_each_pair's_order": {"agree": 0, "disagree": 0, "too_close_to_tell": 45}}, "all methods": {"on_each_member's_sign": {"agree": 0, "disagree": 0, "too_close_to_tell": 10}, "on_each_pair's_order": {"agree": 0, "disagree": 0, "too_close_to_tell": 45}}, "r²SCAN+rVV10 against rev-vdW-DF2": {"on_each_member's_sign": {"agree": 0, "disagree": 0, "too_close_to_tell": 10}, "on_each_pair's_order": {"agree": 0, "disagree": 0, "too_close_to_tell": 45}, "mean_difference": 0.0, "mean_absolute_difference_as_percent_of_the_mean_size": null, "mean_absolute_difference_in_changes_between_members_as_percent_of_their_mean_size": null}, "optB88-vdW against rev-vdW-DF2": {"on_each_member's_sign": {"agree": 0, "disagree": 0, "too_close_to_tell": 10}, "on_each_pair's_order": {"agree": 0, "disagree": 0, "too_close_to_tell": 45}, "mean_difference": 0.0, "mean_absolute_difference_as_percent_of_the_mean_size": null, "mean_absolute_difference_in_changes_between_members_as_percent_of_their_mean_size": null}, "RPBE against rev-vdW-DF2": {"on_each_member's_sign": {"agree": 0, "disagree": 0, "too_close_to_tell": 10}, "on_each_pair's_order": {"agree": 0, "disagree": 0, "too_close_to_tell": 45}, "mean_difference": 0.0, "mean_absolute_difference_as_percent_of_the_mean_size": null, "mean_absolute_difference_in_changes_between_members_as_percent_of_their_mean_size": null}}}]}